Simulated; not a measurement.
{"series": "Substitutional Si at the ⟨100⟩ edge dislocation in bcc elements", "what_changes": "the host", "about": "These values are gathered from the members' own records, and the series may have further members that aren't given here. A pair of members is compared in the methods that have both. The methods disagree on it if two put it in opposite orders, each by more than any stated margin, and it's otherwise too close to tell if one is within that margin. Signs are counted likewise. A percentage is null where the mean size is within the margin. Agreement between methods doesn't show that they're right.", "quantities": [{"quantity": "the binding energy at the best place found, in eV (positive for attraction)", "methods_and_checks": ["Plane-wave PAW DFT, on periodic arrays of dislocations 1 to 4 nm apart. PBEsol relaxed the structures, or RPBE those of Fe, Co and Ni, and the other methods are single points. This kind of calculation narrowly missed its check against measurements. r²SCAN gave 9 of 13 bindings within a factor of 1.5 (median error 18%), while H in Al, N in Fe, O in Ta and Ag in Al were 36 to 70% too weak. Differences between like cases had 13 of 16 signs right, but a median error of 53%, where 50% was allowed. That covers only the hosts Al, Fe, Ni, Cu, Ag, Ta and W."], "members": [{"member": "Mo", "PBEsol": 1.76, "r²SCAN": 1.88, "RPBE": 1.74}, {"member": "Ta", "PBEsol": 2.23, "r²SCAN": 2.36, "RPBE": 2.2}, {"member": "W", "PBEsol": 2.34, "r²SCAN": 2.51, "RPBE": 2.32}], "agreement": {"margin": 0.03, "all methods": {"on_each_member's_sign": {"agree": 3, "disagree": 0}, "on_each_pair's_order": {"agree": 3, "disagree": 0}}, "r²SCAN against PBEsol": {"on_each_member's_sign": {"agree": 3, "disagree": 0}, "on_each_pair's_order": {"agree": 3, "disagree": 0}, "mean_difference": 0.14, "mean_absolute_difference_as_percent_of_the_mean_size": 6.6, "mean_absolute_difference_in_changes_between_members_as_percent_of_their_mean_size": 8.6}, "RPBE against PBEsol": {"on_each_member's_sign": {"agree": 3, "disagree": 0}, "on_each_pair's_order": {"agree": 3, "disagree": 0}, "mean_difference": -0.0233, "mean_absolute_difference_as_percent_of_the_mean_size": 1.1, "mean_absolute_difference_in_changes_between_members_as_percent_of_their_mean_size": 1.7}}}]}